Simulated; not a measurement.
{"formula": "AcAuGa6", "space_group": "P4/mmm", "property": "orbital make-up of the electronic states", "method": {"name": "r²SCAN, with Löwdin's projections of the states", "program": "our DFT code", "known_error": "In our tests on 61 crystals, our DFT code and VASP agreed within 0.05 eV on a centre and 1 point on a share nine times in ten, but another choice of orbitals often changes a share by 10 to 60% of itself, and typically moves a centre by 0.1 eV, or by 0.3 for an early metal's d and 0.7 for a metal's p."}, "notes": ["Our DFT code projects the states on free atoms' orbitals, made orthogonal by Löwdin's method, and our own script averages over energy, so counts and shares are approximate.", "A shell's centre is the mean energy of the middle 80% of its filled states, over all its element's atoms, and its marks are the means around their 10% and 90% points. Its count includes its share of the bonds, so a formally empty shell has one too.", "Energies are from the Fermi level, and states are counted down to −12 eV, or −17 for Ac 6d, Ga 4s and Ga 4p. A shell may have gaps between its marks, so its centre is a mean and needn't be a level. Weight in a distant band can pull a mark far out, and the centre too.", "Densities of states are of both spins, and are converged to about 5%, except beside narrow peaks and in dips. Those at the Fermi level are averaged over about 0.1 eV, so beside a steep edge they take in its tail.", "The rest of the states lies in shells that aren't named, such as most elements' outer s, or in no orbital, as between the atoms. Most metals' empty p shells aren't projected on, so their neighbours' counts and shares take in part of that weight.", "The d shell of Ac is wide enough to take in part of the neighbours' states, so its weight in the filled states and at the Fermi level can be too high.", "The f shell of Ac is empty in the free atom, so its count is mixed in from other states, and its weight in the filled states and at the Fermi level depends much on the projection.", "These states are calculated without spin–orbit coupling, which would split Au 5d."], "structure": {"cell": {"a": 4.568, "c": 7.789}, "sites": [["Ac", "1a", 0, 0, 0], ["Au", "1b", 0, 0, 0.5], ["Ga", "2h", 0.5, 0.5, 0.1592], ["Ga", "4i", 0, 0.5, 0.3263]], "relaxed_in": "r²SCAN", "starting_structure": "a guess, made by putting other elements into another crystal's structure, and relaxing or resizing it with learned potentials"}, "values": {"filled_shells": {"Ac 6d": {"electrons_per_atom": 2.2, "centre_eV": -3.36, "lower_mark_eV": -8.3, "upper_mark_eV": -0.6}, "Ac 5f": {"electrons_per_atom": 0.5, "centre_eV": -3.12, "lower_mark_eV": -7.4, "upper_mark_eV": -0.4}, "Au 5d": {"electrons_per_atom": 9.4, "centre_eV": -5.81, "lower_mark_eV": -7.1, "upper_mark_eV": -4.2}, "Ga 4s": {"electrons_per_atom": 1.1, "centre_eV": -6.72, "lower_mark_eV": -10.0, "upper_mark_eV": -2.1}, "Ga 4p": {"electrons_per_atom": 2.1, "centre_eV": -3.8, "lower_mark_eV": -9.1, "upper_mark_eV": -0.9}}, "states_at_the_fermi_level_per_eV_per_atom": 0.22, "mean_states_per_eV_per_atom_in_ranges_from_the_fermi_level": {"−1.5 to 0 eV": 0.34, "−0.3 to 0 eV": 0.26, "0 to 0.3 eV": 0.2, "0 to 1.5 eV": 0.28}, "shares_at_the_fermi_level_percent": {"Ga 4p": 55, "Ga 4s": 18, "Ac 6d": 14, "Ac 5f": 6, "Au 5d": 3, "the rest": 4}, "states_at_the_fermi_level_per_eV_per_atom_of_its_element": {"Ac 6d": 0.24, "Ac 5f": 0.11, "Au 5d": 0.057, "Ga 4s": 0.053, "Ga 4p": 0.16}}, "ground_state": {"method": "r²SCAN", "program": "our DFT code", "energy_above_hull_meV_per_atom": 0, "magnetic_order": "none"}, "notes_on_the_results": {"notes": ["Within 1.5 eV of the Fermi level the density of states, per eV and atom and averaged over about 0.1 eV, is highest (0.46) at −1.30 eV. Within 1.5 eV of the Fermi level it is lowest (0.19) at +0.05 eV."]}, "run_times": {"this_property": ["Our DFT code, r²SCAN single point with density of states (8 atoms, 320 k-points, 2,025-point k-mesh for the density of states): 21 s on 16 vCPUs (Intel Xeon)."]}}